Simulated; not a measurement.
{"reaction": "HfI4 + Al(C2H5)3 → Hf(C2H5)I3 + Al(C2H5)2I", "what": "Exchange of ligands in the gas: I on Hf changes places with C2H5 on the Al of Al(C2H5)3.", "about": "One reaction of two uncharged molecules in the gas. The first is a precursor for atomic layer or chemical vapour deposition, a fragment of one or the product of its earlier exchanges, and the other a co-reactant, etchant, by-product or radical that it may meet. Such reactions run where doses overlap, and are only analogues of those on a surface. The reaction was listed by rule, so the same pair may react faster in another way, and its molecules may never have been made. Each is taken as a monomer, though some, such as BH3 and many of Al's, dimerise. Formulas show which atoms are joined, and no multiple bonds.", "method": {"program": "PySCF 2.15.1, in Gaussian basis sets with density fitting. Elements beyond Kr have scalar-relativistic core potentials, and lighter ones no relativity.", "search": "The learned potential OrbMol-v2 searched each molecule's shapes, conformers and spins. It sought the path from random guesses with the bonds half made, and by drawing the free molecules together, and followed each saddle down on both sides. Isomers of one complex are taken to interconvert freely.", "structures": "The lowest few forms of each molecule and the lowest path's saddles were relaxed in ωB97X-D3(BJ), in def2-TZVP with def2-SVP on C and H. So were that path's intermediates, and the reactants' complex and the deepest one where the potential binds them by over 34 kJ/mol, in one whole spin. That functional also gave the harmonic vibrations (by finite differences), the dipoles, the Mayer bond orders and the Hirshfeld charges, whose free atoms are spherical, spin-restricted Hartree–Fock ones.", "energies": "Single points on those structures in def2-TZVPD, with no counterpoise correction. ωB97M-V is the main method, and each molecule has the spin that is lowest in it. Open shells are unrestricted, and so is a singlet saddle, pair's complex or molecule with a partly filled d shell, where ωB97X-D3(BJ) finds that lower. Those states were tested for stability only in that functional, from which the others start. The d⁰ molecules of Cr, Ru and Os were tested too, unless a doubt says otherwise, but are taken as open shells only where all four functionals prefer that by 8 kJ/mol or more, since exact exchange favours it. Other singlet molecules are restricted and untested. r²SCAN has no exact exchange, and usually puts barriers too low. Spin–orbit coupling is left out, but for the levels of free O, OH and halogen atoms, which are from separate first-order PBE0 runs in our DFT code.", "CCSD(T)": "On restricted Hartree–Fock orbitals with a frozen core, in def2-TZVPP, plus MP2's change on going to def2-QZVPP. It isn't extrapolated to a complete basis. Transition metals' outer s and p shells, and the d shells of Ga to Br and In to I, are correlated in these valence bases with no counterpoise correction, which overbinds their saddles and complexes (by up to 26 kJ/mol, or 39%, in a few tests in MP2).", "thermal_terms": "Ideal gases at 1 bar, of rigid rotors with unscaled harmonic vibrations, each in one conformer. The entropy of modes under about 100 cm⁻¹ is damped by Grimme's formula. All the methods share these terms."}, "known_errors": ["Against measurements on small molecules, ωB97M-V missed three of our five marks. Its reaction enthalpies are off by 7 kJ/mol on average (8%) in 27 cases with no transition metal, which passed, and by 20 (24%) in 14 with one, which missed. Its 16 rates of abstraction are off threefold on average, which passed. Its 12 other rates are off twentyfold, and their changes between like cases by 106%, which missed. The worst are its only two of transition metals: Ti(NMe2)4 with NH3 is ten million times too slow, for no known reason, and Fe(CO)4 with H2, which changes spin, 20,000 times too fast. Its 20 activation energies are off by 7 kJ/mol (42%), which missed. In that order CCSD(T), which lacks that Ti case, is off by 6%, 16%, elevenfold, eightfold and 21%. Four more cases have no calculated rate. Nearly all the rates are of silanes and germanes, and none is of Mo, W, Ru, Rh or Ir, nor of an exchange between centres, a silylation, an addition to an oxo or a transfer of O.", "In 47 random cases with a rate, most of them small, a separate search from other random starts gave one over ten times higher in 1 (2%), by 300,000 times, and over ten times lower in 2.", "DFT refines only the potential's lowest saddle for a stage, unless that fails. "], "molecules": {"HfI4": {"spin": "singlet", "reacting_bonds": ["Hf–I 2.64 Å, order 1.26"], "charges_e": ["Hf +0.39"], "dipole_D": 0.0, "symmetry_number": 12}, "Al(C2H5)3": {"spin": "singlet", "reacting_bonds": ["Al–C 1.96 Å, order 1.03"], "charges_e": ["Al +0.57"], "dipole_D": 0.0, "symmetry_number": 3}, "Hf(C2H5)I3": {"spin": "singlet", "reacting_bonds": ["Hf–C 2.15 Å, order 1.07"], "charges_e": ["Hf +0.46"], "dipole_D": 2.38, "symmetry_number": 1}, "Al(C2H5)2I": {"spin": "singlet", "reacting_bonds": ["Al–I 2.47 Å, order 1.15"], "charges_e": ["Al +0.51"], "dipole_D": 2.23, "symmetry_number": 2}}, "reaction_enthalpy_at_298_K_kJ_mol": {"ωB97M-V": 1.4, "PW6B95-D3(BJ)": 6.5, "PBE0-D3(BJ)": 4.9, "r²SCAN-D4": 6.1, "CCSD(T)": 5.0, "range": "5.1 kJ/mol, of values near zero", "signs": "too near zero to tell"}, "of_which_zero_point_kJ_mol": -0.3, "reaction_entropy_at_298_K_J_mol_K": 23.5, "ωB97M-V_reaction_free_energy_at_1_bar_kJ_mol": {"100 °C": -7.8, "200 °C": -10.9, "300 °C": -14.1, "400 °C": -17.4}, "paths": [{"whole_spin": "singlet", "tries": 232, "path": "The lowest found, which DFT didn't confirm whole, so it has no rate. A lower one may exist.", "stages": [{"no_barrier": "On the potential the free reactants can fall together into an intermediate with both the old and the new bonds with no barrier. ωB97X-D3(BJ) single points at 19 places on that approach, from +10 to -86 kJ/mol over those molecules in their lowest spins, show none over 4 kJ/mol, though one between two of them wouldn't show, and that functional and basis tend to bind more than ωB97M-V does."}, {"no_saddle_in_DFT": "The potential has one between an intermediate with both the old and the new bonds and the products' complex. DFT converged no saddle from it.", "electronic_energy_of_the_potentials_saddle_over_the_free_reactants_kJ_mol": {"ωB97M-V": -54.6, "PW6B95-D3(BJ)": -64.6, "PBE0-D3(BJ)": -59.1, "r²SCAN-D4": -46.5, "range": "18.1 kJ/mol, 32% of their mean size", "signs": "agree"}}], "lowest_complexes_found": [{"what": "an intermediate with both the old and the new bonds", "enthalpy_over_the_free_reactants_at_298_K_kJ_mol": {"ωB97M-V": -83.6, "PW6B95-D3(BJ)": -101.5, "PBE0-D3(BJ)": -87.8, "r²SCAN-D4": -66.5, "range": "35.0 kJ/mol, 41% of their mean size", "signs": "agree"}, "entropy_at_298_K_J_mol_K": -207.9, "parting": ["Hf–I 2.93 Å, order 0.65", "Al–C 2.02 Å, order 0.69"], "forming": ["Hf–C 2.57 Å, order 0.43", "Al–I 2.59 Å, order 0.72"], "other_bonds_between_the_two": ["Hf–Al 2.76 Å, order 0.14", "Hf–C 2.57 Å, order 0.43"], "charge_on_the_first_reactants_atoms_e": -0.08}, {"what": "the products' complex", "enthalpy_over_the_free_reactants_at_298_K_kJ_mol": {"ωB97M-V": -90.7, "PW6B95-D3(BJ)": -96.3, "PBE0-D3(BJ)": -90.8, "r²SCAN-D4": -69.6, "range": "26.7 kJ/mol, 31% of their mean size", "signs": "agree"}, "entropy_at_298_K_J_mol_K": -184.9, "parting": ["Hf–I 2.89 Å, order 0.69", "Al–C 5.25 Å, order 0.00"], "forming": ["Hf–C 2.17 Å, order 1.04", "Al–I 2.64 Å, order 0.62"], "other_bonds_between_the_two": ["Hf–C 2.65 Å, order 0.21", "Hf–H 2.29 Å, order 0.16", "I–Al 2.64 Å, order 0.64"], "charge_on_the_first_reactants_atoms_e": 0.09}]}], "run_times": ["search over shapes, conformers and spins, with the learned potential OrbMol-v2, 4 runs (5 to 22 atoms): 14 to 98 s each on 4 vCPUs (AMD EPYC, Intel Xeon).", "ωB97X-D3(BJ) relaxations and vibrations, and single points in four functionals, in PySCF, 4 runs (5 to 22 atoms): 308 to 856 s each on 8 vCPUs (AMD EPYC, Intel Xeon).", "search for a reaction's path, with the learned potential OrbMol-v2, 2 runs (27 atoms): 1,128 to 1,639 s each on 16 vCPUs (AMD EPYC).", "ωB97X-D3(BJ) single points along a path, in PySCF (27 atoms): 1,149 s on 32 vCPUs (AMD EPYC).", "ωB97X-D3(BJ) saddle search and vibrations, and single points in four functionals, in PySCF (27 atoms): 19,863 s on 32 vCPUs (AMD EPYC).", "ωB97X-D3(BJ) relaxation of a complex, its vibrations, and single points in four functionals, in PySCF, 3 runs (27 atoms): 4,251 to 4,679 s each on 32 vCPUs (AMD EPYC).", "CCSD(T) in a triple-zeta basis, and MP2 in that and a quadruple-zeta one, in PySCF, 2 runs (5 to 16 atoms): 1,367 to 2,051 s each on 16 vCPUs (AMD EPYC).", "CCSD(T) in a triple-zeta basis, and MP2 in that and a quadruple-zeta one, in PySCF, 2 runs (11 to 22 atoms): 1,993 to 3,330 s each on 32 vCPUs (AMD EPYC)."]}